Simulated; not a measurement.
{"material": "Pm-3n Nb₃Pt(110) on P3₁21 GeO₂(10-11)", "family": "metals on semiconductors and insulators", "design": {"substrate": "GeO2 P3_121", "film": "Nb3Pt", "fit": 1}, "method": "One abrupt interface between two stoichiometric slabs in vacuum, at 0 K, with the film strained to the substrate. Indices are on the axes of each space group's standard setting. Each crystal was relaxed beforehand in r²SCAN+rVV10 in VASP. The learned potential PET-MAD ranked its faces and endings, and with D3 chose the arrangement, and but for magnetic metals and some other magnets set the film's thinning and inner displacements and each slab's far face, which DFT holds as they are. r²SCAN+rVV10 in our DFT code (PAW, 480 eV, dipole correction) relaxed up to 6 Å on each side of the interface, and the same atoms of each slab alone, for up to three pairs of endings. The values are those of the pair with the highest work of separation less the cost of its two cuts, which is the potential's less what the bare slabs gain in DFT. That pair's bare substrate is then looked up in a table, made once beforehand, of the slabs that this library's calculations relaxed for the same cut of that face. The lowest in the same cell and on the same k-mesh is taken, unless one on another mesh, or in a smaller cell that tiles this one, is clearly lower. Any with more paired anions is passed over. The table's slab is run as it stands, in this cell and on this k-mesh, and here it's 0.21 J/m² lower than the search's own. So the work of separation, the substrate's bare levels and the dipole are that slab's. The bare film is the search's own, and may not be its lowest. The field that carries the joined cell's band edges to the interface is still fitted with the search's own slab. Band edges are those of the unstrained bulk crystals in HSE06, plus any spin–orbit shift, lined up by the atoms' potentials in each slab's middle, and followed to the interface along any field there. The spin–orbit shifts of GeO₂ are from r²SCAN in VASP.", "check_against_measurements": {"summary": "The barriers were compared with published measurements on 249 pairs, whatever face was measured and with a pair's two barriers related by its measured gap, and were 0.45 eV off for electrons and 0.53 for holes (root mean square), with the largest misses on wide gaps. Their differences between two substrates under one metal beat predicting none, though for electrons only narrowly without the gaps of over 5 eV, but those between two metals on one substrate didn't: they were 0.44 eV off against 0.38, though 70% of those measured at 0.2 eV or more had the right sign. The works were compared with those of 62 pairs, mostly from liquid drops on ceramics or glass and then raised by 28% (the median by which the solid metals' calculated surface energies exceed their liquids' measured surface tensions), and were 0.76 J/m² too high on average, most of all on nitrides, SiC and diamond, and their differences were worse than predicting none (1.04 against 0.54 J/m²). The dipole is unchecked. Where two metals' barriers were calculated to differ by 0.65 eV or more, the measured difference was typically a third of that, so a ranking of metals is the calculation's, and may not hold in real contacts. The 25 electron barriers that were calculated at 0.6 eV or less, with 1.5 eV or more for holes, were 0.5 eV too low on average. About a fifth of the library was added after this comparison: most of its magnets, ordered alloys and semimetals, every crystal of over 24 atoms, and those with Pr, Nd or a noble gas. Eleven electron barriers with those metals, seven of them Cr's, were then 0.77 eV off, or 0.43 without Cr on BN, which was 2.2 eV too low. Three more were stopped unfinished.", "properties": {"electron barrier": {"bar": "missed, with an error in a change of substrate of 0.63 eV, against a bar of 0.40 and 1.31 for predicting no change", "least_change_taken_as_resolved": "0.65 eV"}, "hole barrier": {"bar": "missed, with an error in a change of substrate of 0.80 eV, against a bar of 0.40 and 1.71 for predicting no change", "least_change_taken_as_resolved": "0.8 eV"}}, "failed": {"a barrier's change between two metals on one substrate": "an error of 0.44 eV, against a bar of 0.40 and 0.38 for predicting no change", "work of separation": "an error in a change of 1.04 J/m², against a bar of 0.45 and 0.54 for predicting no change"}}, "known_limit": "Against measurements of liquid metals on crystals with a gap, this method's works of separation did worse than predicting no change. They are those of ideal, clean faces, and can be many times the measured ones, above all on diamond, SiC and nitrides.", "warnings": ["Nothing tests how far the two crystals would react in time, or whether this interface could be grown. Other faces, endings or oxygen contents can give very different values."], "caution": "Some of these results are doubtful; see the notes after them.", "substrate": {"formula": "GeO2", "space_group": "P3_121", "lattice_lengths_A": [4.927, 4.927, 5.651], "face": "(10-11)", "cells_in_the_ending": 1, "outer_planes_before_relaxing": "O, GeO at 0.9 Å, GeO₂ at 1.3 Å, GeO at 1.8 Å", "on_the_relaxed_bare_face": "each element's outermost atom lies at a depth of 0.0 Å for O and 1.1 Å for Ge", "hse06_gap_eV": 5.43, "r2scan_rvv10_gap_without_spin_orbit_coupling_eV": 4.14, "spin_orbit_coupling_included": true, "bare_ionisation_energy_eV": 9.48, "bare_electron_affinity_eV": 4.05}, "film": {"formula": "Nb3Pt", "space_group": "Pm-3n", "lattice_lengths_A": [5.159, 5.159, 5.159], "face": "(110)", "cells_in_the_ending": 1, "outer_planes_before_relaxing": "Nb₂, Nb₂ at 0.9 Å, Pt₂ at 1.8 Å, Nb₂ at 2.7 Å", "on_the_relaxed_bare_face": "each element's outermost atom lies at a depth of 0.0 Å for Nb and 1.6 Å for Pt", "note": "The lattice lengths are the unstrained crystal's, and the bare levels the strained film's.", "bare_work_function_eV": 4.28}, "fit": "2 cells of Nb₃Pt(110) on 2 of GeO₂(10-11), with [001] along [1-210], in 69.8 Å² and 172 atoms; the film is strained by −2.9% and −4.5% in the plane and +4.1% along its normal", "values": {"electron_barrier_eV": 0.27, "hole_barrier_eV": 5.16, "work_of_separation_J_per_m2": 3.03, "shortest_distance_across_A": 2.07, "interface_dipole_eV": -0.05}, "standard_errors": {"electron_barrier_eV": 0.2, "hole_barrier_eV": 0.2, "interface_dipole_eV": 0.2}, "definitions": {"electron_barrier_eV": "The substrate's conduction edge less the Fermi level.", "hole_barrier_eV": "The Fermi level less the substrate's valence edge.", "work_of_separation_J_per_m2": "The energy to part the interface into two relaxed slabs, with the film still strained.", "shortest_distance_across_A": "The shortest distance between an atom of the substrate and one of the film.", "interface_dipole_eV": "How far joining raises the film's levels against the substrate's, from where a common vacuum level puts them.", "standard_errors": "Rough allowances for tied endings, a field in a slab, charge in r²SCAN's bands or a semimetal's gap on the k-mesh. They aren't statistical, and leave out the method's own error."}, "search": ["the learned potential PET-MAD, with D3's dispersion, relaxed 30 placings of 3 pairs of endings, and has a work of separation of 3.76 J/m² for this one, against its own bare slabs", "GeO₂ ends, before relaxing and in one cell of its face, in O, GeO at 0.9 Å, GeO₂ at 1.3 Å, GeO at 1.8 Å", "Nb₃Pt ends, before relaxing and in one cell of its face, in Nb₂, Nb₂ at 0.9 Å, Pt₂ at 1.8 Å, Nb₂ at 2.7 Å"], "other_endings": ["with Nb₃Pt ending in Nb₂, Pt₂ at 0.9 Å, Nb₂ at 1.8 Å, Nb₂ at 2.7 Å, the search's own cells rank 0.37 J/m² behind in the same DFT, and that pair was taken no further", "with Nb₃Pt ending in Pt₂, Nb₂ at 0.9 Å, Nb₂ at 1.8 Å, Nb₂ at 2.7 Å, the search's own cells rank 0.86 J/m² behind in the same DFT, and that pair was taken no further"], "bonding": "shortest distance across 2.07 Å (Nb–O, the film's atom first); contacts within 1.17 times their covalent radii and 0.7 Å of both atoms' shortest: Nb–O 12.9 per nm² at 2.07–2.53 Å, Nb–Ge 5.7 per nm² at 2.65–2.90 Å", "structure": {"cell_A": [[4.927, 0.0, 0.0], [0.0, 14.162, 0.0], [0.0, 0.0, 48.0]], "symbols": "O O Ge O Ge O Ge O O O O Ge O Ge O Ge O O O O Ge O Ge O Ge O O O O Ge O Ge O Ge O O O O Ge O Ge O Ge O O O O Ge O Ge O Ge O O O O Ge O Ge O Ge O O O O Ge O Ge O Ge O O O O Ge O Ge O Ge O O O O Ge O Ge O Ge O O O O Ge O Ge O Ge O O O O Ge O Ge O Ge O O Nb Nb Pt Pt Nb Nb Nb Nb Nb Nb Pt Pt Nb Nb Nb Nb Nb Nb Pt Pt Nb Nb Nb Nb Nb Nb Pt Pt Nb Nb Nb Nb Nb Nb Pt Pt Nb Nb Nb Nb Nb Nb Pt Pt Nb Nb Nb Nb Nb Nb Pt Pt Nb Nb Nb Nb Nb Nb Pt Pt Nb Nb Nb Nb", "substrate_atoms": 108, "positions_from_the_learned_potential_A": [[1.52, 1.93, 6.65], [4.48, 4.03, 7.36], [3.96, 14.14, 8.75], [2.32, 5.78, 7.95], [0.6, 2.66, 7.81], [4.75, 6.81, 8.5], [3.93, 5.26, 8.4], [4.39, 1.62, 8.81], [1.4, 3.35, 9.29], [3.9, 4.8, 10.11], [1.8, 6.72, 10.71], [1.16, 2.75, 10.88], [2.0, 1.22, 11.18], [2.81, 5.28, 11.35], [4.5, 2.46, 11.57], [3.62, 1.0, 11.77], [1.73, 4.05, 11.92], [3.76, 5.78, 12.7], [3.76, 0.46, 13.41], [1.73, 2.19, 14.2], [3.56, 5.3, 14.38], [4.37, 3.77, 14.67], [2.73, 0.87, 14.76], [1.91, 5.05, 14.86], [1.1, 3.52, 15.15], [4.19, 6.62, 15.32], [3.76, 1.27, 16.11], [1.3, 3.04, 16.82], [4.19, 4.77, 17.61], [3.56, 0.79, 17.78], [1.91, 6.34, 18.07], [0.26, 3.44, 18.17], [1.91, 0.54, 18.26], [3.56, 6.09, 18.55], [4.19, 2.12, 18.73], [1.3, 3.85, 19.51], [3.76, 5.61, 20.22], [4.11, 0.25, 20.98], [1.04, 3.37, 21.16], [1.83, 1.85, 21.54], [2.72, 5.93, 21.58], [4.3, 3.13, 21.62], [3.51, 1.6, 21.9], [1.64, 4.68, 22.13], [3.75, 6.11, 23.02], [3.77, 1.16, 23.58], [2.0, 3.12, 24.72], [3.38, 5.91, 24.69], [4.24, 4.84, 25.91], [2.96, 1.7, 25.02], [1.71, 5.83, 25.31], [1.21, 4.14, 26.08], [1.92, 0.26, 25.49], [4.18, 1.62, 26.3], [3.99, 9.01, 6.65], [2.02, 11.11, 7.36], [1.49, 7.06, 8.75], [4.78, 12.87, 7.95], [3.07, 9.74, 7.81], [2.28, 13.89, 8.5], [1.46, 12.34, 8.4], [1.93, 8.7, 8.81], [3.87, 10.43, 9.29], [1.43, 11.88, 10.11], [4.27, 13.8, 10.71], [3.62, 9.83, 10.88], [4.47, 8.3, 11.18], [0.34, 12.36, 11.35], [2.04, 9.54, 11.57], [1.15, 8.08, 11.77], [4.19, 11.13, 11.92], [1.3, 12.86, 12.7], [1.3, 7.54, 13.41], [4.19, 9.28, 14.2], [1.1, 12.38, 14.38], [1.91, 10.85, 14.67], [0.26, 7.95, 14.76], [4.37, 12.13, 14.86], [3.56, 10.6, 15.15], [1.73, 13.71, 15.32], [1.3, 8.36, 16.11], [3.76, 10.12, 16.82], [1.73, 11.85, 17.61], [1.1, 7.87, 17.78], [4.37, 13.42, 18.07], [2.73, 10.52, 18.17], [4.37, 7.62, 18.26], [1.1, 13.17, 18.55], [1.73, 9.2, 18.73], [3.76, 10.93, 19.51], [1.3, 12.69, 20.22], [1.81, 7.33, 21.08], [3.59, 10.46, 21.18], [4.39, 8.93, 21.56], [0.22, 13.12, 21.52], [1.94, 10.2, 21.68], [1.14, 8.68, 21.94], [4.21, 11.78, 22.13], [1.21, 13.62, 22.88], [1.26, 8.17, 23.63], [4.34, 10.19, 24.56], [1.21, 13.05, 24.51], [2.14, 11.62, 24.71], [0.22, 8.71, 24.9], [4.59, 12.91, 25.37], [3.58, 11.3, 25.78], [3.95, 7.46, 25.45], [1.19, 8.74, 26.38], [0.51, 4.13, 41.34], [2.97, 2.39, 41.35], [2.97, 4.99, 40.45], [0.5, 1.54, 40.43], [0.5, 12.99, 39.58], [2.96, 0.62, 39.59], [4.2, 3.27, 38.6], [1.74, 3.26, 38.61], [0.5, 0.57, 37.71], [2.96, 13.04, 37.72], [2.97, 1.49, 36.73], [0.5, 5.04, 36.73], [0.5, 2.38, 35.79], [2.96, 4.16, 35.8], [4.2, 13.89, 34.86], [1.73, 13.89, 34.86], [0.5, 4.15, 33.92], [2.97, 2.38, 33.93], [2.96, 5.03, 32.96], [0.5, 1.5, 32.96], [0.51, 13.01, 31.98], [2.97, 0.6, 32.02], [4.2, 3.31, 31.05], [1.73, 3.24, 31.11], [0.43, 0.67, 30.13], [3.01, 12.99, 30.21], [2.89, 1.55, 29.27], [0.56, 4.95, 29.23], [0.34, 2.39, 28.04], [2.94, 4.08, 28.13], [4.26, 13.85, 27.34], [1.79, 13.96, 27.61], [0.51, 11.22, 41.34], [2.97, 9.47, 41.35], [2.97, 12.07, 40.45], [0.5, 8.62, 40.43], [0.5, 5.91, 39.58], [2.96, 7.7, 39.59], [4.2, 10.35, 38.6], [1.74, 10.35, 38.61], [0.5, 7.66, 37.71], [2.96, 5.95, 37.72], [2.97, 8.57, 36.73], [0.5, 12.12, 36.73], [0.5, 9.46, 35.79], [2.96, 11.24, 35.8], [4.2, 6.81, 34.86], [1.73, 6.8, 34.86], [0.5, 11.23, 33.92], [2.97, 9.46, 33.93], [2.96, 12.12, 32.96], [0.5, 8.58, 32.96], [0.51, 5.94, 31.98], [2.98, 7.68, 31.97], [4.2, 10.37, 31.12], [1.73, 10.31, 31.11], [0.53, 7.74, 30.09], [2.97, 5.87, 30.12], [3.03, 8.63, 29.18], [0.54, 12.08, 29.18], [0.47, 9.56, 28.16], [2.95, 11.2, 28.32], [4.22, 6.56, 27.51], [1.78, 6.94, 27.41]], "relaxed_positions_A": [[1.52, 1.93, 6.65], [4.48, 4.03, 7.36], [3.96, 14.14, 8.75], [2.32, 5.78, 7.95], [0.6, 2.66, 7.81], [4.75, 6.81, 8.5], [3.93, 5.26, 8.4], [4.39, 1.62, 8.81], [1.4, 3.35, 9.29], [3.9, 4.8, 10.11], [1.8, 6.72, 10.71], [1.16, 2.75, 10.88], [2.0, 1.22, 11.18], [2.81, 5.28, 11.35], [4.5, 2.46, 11.57], [3.62, 1.0, 11.77], [1.73, 4.05, 11.92], [3.76, 5.78, 12.7], [3.76, 0.46, 13.41], [1.73, 2.19, 14.2], [3.56, 5.3, 14.38], [4.37, 3.77, 14.67], [2.73, 0.87, 14.76], [1.91, 5.05, 14.86], [1.1, 3.52, 15.15], [4.19, 6.62, 15.32], [3.76, 1.27, 16.11], [1.3, 3.04, 16.82], [4.19, 4.77, 17.61], [3.56, 0.79, 17.78], [1.91, 6.34, 18.07], [0.26, 3.44, 18.17], [1.91, 0.54, 18.26], [3.56, 6.09, 18.55], [4.19, 2.12, 18.73], [1.3, 3.85, 19.51], [3.76, 5.61, 20.22], [4.13, 0.26, 20.97], [1.04, 3.36, 21.17], [1.84, 1.84, 21.49], [2.73, 5.94, 21.59], [4.3, 3.12, 21.61], [3.51, 1.59, 21.92], [1.65, 4.68, 22.12], [3.81, 6.12, 22.96], [3.78, 1.14, 23.58], [2.09, 3.1, 24.79], [3.49, 5.83, 24.65], [4.42, 4.79, 25.76], [3.04, 1.67, 25.08], [1.84, 5.81, 25.26], [1.3, 4.14, 26.19], [2.03, 0.19, 25.49], [4.33, 1.52, 26.26], [3.99, 9.01, 6.65], [2.02, 11.11, 7.36], [1.49, 7.06, 8.75], [4.78, 12.87, 7.95], [3.07, 9.74, 7.81], [2.28, 13.89, 8.5], [1.46, 12.34, 8.4], [1.93, 8.7, 8.81], [3.87, 10.43, 9.29], [1.43, 11.88, 10.11], [4.27, 13.8, 10.71], [3.62, 9.83, 10.88], [4.47, 8.3, 11.18], [0.34, 12.36, 11.35], [2.04, 9.54, 11.57], [1.15, 8.08, 11.77], [4.19, 11.13, 11.92], [1.3, 12.86, 12.7], [1.3, 7.54, 13.41], [4.19, 9.28, 14.2], [1.1, 12.38, 14.38], [1.91, 10.85, 14.67], [0.26, 7.95, 14.76], [4.37, 12.13, 14.86], [3.56, 10.6, 15.15], [1.73, 13.71, 15.32], [1.3, 8.36, 16.11], [3.76, 10.12, 16.82], [1.73, 11.85, 17.61], [1.1, 7.87, 17.78], [4.37, 13.42, 18.07], [2.73, 10.52, 18.17], [4.37, 7.62, 18.26], [1.1, 13.17, 18.55], [1.73, 9.2, 18.73], [3.76, 10.93, 19.51], [1.3, 12.69, 20.22], [1.8, 7.33, 21.06], [3.6, 10.45, 21.19], [4.4, 8.92, 21.52], [0.24, 13.13, 21.54], [1.94, 10.19, 21.65], [1.14, 8.67, 21.96], [4.21, 11.79, 22.12], [1.23, 13.62, 22.89], [1.3, 8.15, 23.62], [4.45, 10.16, 24.54], [1.28, 13.0, 24.52], [2.28, 11.6, 24.6], [0.27, 8.66, 24.93], [4.7, 12.84, 25.43], [3.63, 11.25, 25.77], [3.99, 7.41, 25.39], [1.15, 8.57, 26.44], [0.54, 4.05, 41.4], [3.0, 2.3, 41.41], [3.0, 4.9, 40.51], [0.53, 1.46, 40.49], [0.53, 12.91, 39.64], [2.99, 0.53, 39.65], [4.23, 3.19, 38.67], [1.77, 3.18, 38.67], [0.53, 0.49, 37.77], [2.99, 12.95, 37.78], [3.0, 1.41, 36.79], [0.53, 4.96, 36.79], [0.53, 2.29, 35.85], [2.99, 4.08, 35.86], [4.23, 13.81, 34.92], [1.76, 13.8, 34.92], [0.53, 4.07, 33.98], [3.0, 2.3, 33.99], [2.99, 4.95, 33.02], [0.53, 1.42, 33.02], [0.55, 12.9, 32.0], [2.99, 0.52, 32.09], [4.21, 3.17, 31.1], [1.75, 3.19, 31.13], [0.48, 0.61, 30.18], [3.03, 12.91, 30.26], [2.93, 1.41, 29.28], [0.54, 4.94, 29.25], [0.4, 2.31, 28.1], [2.96, 4.03, 28.3], [4.28, 13.86, 27.43], [1.84, 13.81, 27.59], [0.54, 11.13, 41.4], [3.0, 9.39, 41.41], [3.0, 11.99, 40.51], [0.53, 8.54, 40.49], [0.53, 5.83, 39.64], [2.99, 7.62, 39.65], [4.23, 10.27, 38.67], [1.77, 10.26, 38.67], [0.53, 7.57, 37.77], [2.99, 5.87, 37.78], [3.0, 8.49, 36.79], [0.53, 12.04, 36.79], [0.53, 9.38, 35.85], [2.99, 11.16, 35.86], [4.23, 6.73, 34.92], [1.76, 6.72, 34.92], [0.53, 11.15, 33.98], [3.0, 9.38, 33.99], [2.99, 12.03, 33.02], [0.53, 8.5, 33.02], [0.54, 5.85, 32.04], [3.02, 7.64, 32.01], [4.25, 10.3, 31.13], [1.79, 10.21, 31.12], [0.59, 7.65, 30.16], [3.0, 5.8, 30.21], [3.09, 8.48, 29.16], [0.57, 12.05, 29.17], [0.6, 9.47, 28.22], [3.04, 11.11, 28.35], [4.28, 6.63, 27.48], [1.86, 6.69, 27.43]], "largest_force_eV_per_A": 0.06}, "notes_on_the_results": {"warnings": ["Alone, the slab of GeO₂ has states deep in its gap, as a face that isn't fully reconstructed does. Its bare levels, the dipole and the work may therefore be far from a real surface's, and so may the line-up where the crystals hardly bond.", "The Fermi level has reached r²SCAN's own conduction band, whose carriers hold it back, so the barriers are less sure. The edges are read just behind the relaxed atoms.", "Alone, the slab of GeO₂ has rearranged, moving an atom of O by 2.0 Å. Its bare levels are that slab's, and the work is measured against it.", "The method joins the film to the table's slab again only where under 0.5 J/m² of work is left, so this joined cell is the search's own, and may not be the lowest. A lower one would have a higher work, and could have another line-up and dipole.", "The comparison with measurements had each search's own bare slabs and joined cell, so it doesn't test a work that is found this way."]}, "run_times": ["structure search with the learned potential PET-MAD and D3 (172 atoms): 493 s on 16 vCPUs (Intel Xeon).", "r²SCAN+rVV10 potentials and edges of a bulk crystal in our DFT code (9 atoms): 4 s on 16 vCPUs (AMD EPYC).", "HSE06 band edges of a bulk crystal in our DFT code (9 atoms): 9 s on 16 vCPUs (AMD EPYC).", "r²SCAN+rVV10 relaxation of a slab in our DFT code, 7 runs (64 to 172 atoms): 111 to 2,964 s each on 16 vCPUs (AMD EPYC, Intel Xeon).", "r²SCAN+rVV10 single point of a slab in our DFT code, 3 runs (172 atoms): 187 to 389 s each on 60 vCPUs (AMD EPYC).", "r²SCAN+rVV10 single point of a slab in our DFT code, 4 runs (64 to 108 atoms): 70 to 105 s each on 16 vCPUs (AMD EPYC).", "r²SCAN+rVV10 single point of the table's slab in our DFT code (108 atoms): 83 s on 16 vCPUs (AMD EPYC).", "HSE06 band edges of GeO₂, at listed points and over the zone, in our DFT code (9 atoms): 12 s on 16 vCPUs (Intel Xeon)."]}